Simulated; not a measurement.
{"material": "amorphous Si₅₈Mg₃₇Ti₅ oxide", "family": "silicate, aluminate and oxynitride glasses", "design": {"Al": 0, "Mg": 37, "Sr": 0, "La": 0, "Y": 0, "Sc": 0, "Ta": 0, "Ti": 5, "nitrogen": 0}, "nominal_atomic_percent": {"Si": 22.05, "Mg": 14.07, "Ti": 1.9, "O": 61.98}, "method": "One small cell of this glass, which a learned potential quenched from the melt. r²SCAN in the DFT code relaxed the atoms without spin, in a cell whose volume the potential had set, and HSE06 was run on the result. A gap lies between a cell's highest filled and lowest empty levels at Γ, so tail and defect states count. The formation energy is from the elements' crystals and O₂ and N₂ molecules, with no correction. The quench is many orders of magnitude faster than any real melt's, and the glass has no hydrogen or pores, so a deposited film may be denser or lighter. This composition may crystallise or unmix when it is really melted.", "check_against_measurements": "None of these values has been checked against measurements.", "atoms_in_the_cell": {"Mg": 12, "O": 50, "Si": 18, "Ti": 1}, "shows_crystalline_order": false, "formation_energy_ev_per_atom": -2.904, "r2scan_gap_ev": 3.527, "hse06_gap_ev": 4.944, "relaxation": {"converged": true, "steps": 5, "energy_change_ev": -0.094, "largest_force_left_ev_per_angstrom": 0.054}, "structure_from_the_learned_potential": {"cubic_cell_side_angstrom": 10.269, "positions_angstrom": {"Mg": [[2.426, 6.87, 3.613], [6.155, 3.818, 6.132], [3.702, 9.224, 1.694], [9.187, 2.243, 5.76], [2.928, 2.036, 6.771], [5.31, 6.252, 4.535], [2.641, 1.963, 0.027], [9.956, 4.18, 3.516], [3.598, 8.432, 9.134], [2.704, 6.748, 6.697], [4.322, 9.143, 5.931], [5.295, 3.506, 2.025]], "O": [[4.386, 7.764, 0.5], [4.441, 0.254, 2.947], [2.137, 7.264, 8.664], [4.874, 2.464, 6.94], [2.652, 8.167, 5.22], [0.18, 1.383, 6.929], [9.656, 3.016, 8.83], [2.687, 3.066, 5.204], [0.06, 10.012, 1.741], [1.617, 3.172, 1.126], [4.405, 7.821, 7.416], [5.892, 8.116, 5.121], [7.879, 4.557, 10.06], [9.009, 6.816, 5.631], [1.251, 5.259, 2.899], [0.383, 0.859, 9.707], [0.444, 8.851, 6.238], [10.019, 8.245, 3.732], [5.963, 0.831, 8.663], [9.782, 7.757, 8.846], [8.346, 4.048, 2.416], [2.033, 8.428, 2.382], [0.197, 5.409, 9.595], [3.713, 0.036, 10.035], [9.676, 4.236, 5.458], [4.32, 6.8, 2.898], [8.665, 1.636, 1.161], [8.31, 9.336, 5.526], [1.298, 10.259, 4.152], [7.688, 7.153, 0.199], [3.064, 5.497, 0.91], [2.828, 0.085, 6.431], [6.574, 2.075, 2.634], [4.669, 2.352, 0.38], [3.47, 3.931, 2.824], [2.045, 2.376, 8.488], [6.266, 5.741, 6.216], [0.736, 6.019, 7.078], [8.532, 9.644, 10.086], [6.943, 9.936, 3.472], [7.326, 8.236, 8.096], [8.653, 5.176, 7.699], [5.941, 0.14, 6.051], [6.084, 0.145, 0.934], [5.734, 5.432, 1.158], [3.311, 5.647, 5.082], [5.259, 4.102, 4.405], [5.909, 5.948, 8.922], [9.12, 2.066, 3.811], [7.373, 2.27, 6.639]], "Si": [[1.756, 9.543, 5.552], [9.52, 8.311, 5.286], [0.493, 1.89, 8.404], [5.95, 0.528, 2.523], [0.668, 6.67, 8.659], [4.355, 6.406, 1.337], [6.806, 9.436, 4.999], [8.321, 8.225, 9.383], [6.835, 5.784, 10.227], [9.518, 0.429, 0.535], [2.208, 4.439, 1.855], [8.243, 2.46, 2.518], [0.784, 9.265, 2.943], [9.184, 4.502, 9.112], [6.081, 1.415, 7.134], [3.605, 4.111, 4.493], [9.572, 5.513, 6.396], [5.145, 0.898, 10.085]], "Ti": [[6.084, 7.018, 7.451]]}}, "structure_relaxed_by_dft": {"cubic_cell_side_angstrom": 10.269, "positions_angstrom": {"Mg": [[2.43, 6.869, 3.615], [6.145, 3.802, 6.111], [3.703, 9.222, 1.71], [9.185, 2.223, 5.751], [2.914, 2.041, 6.742], [5.327, 6.261, 4.518], [2.682, 2.047, 0.001], [9.94, 4.195, 3.484], [3.563, 8.468, 9.138], [2.701, 6.723, 6.679], [4.308, 9.142, 5.912], [5.326, 3.514, 2.043]], "O": [[4.381, 7.778, 0.483], [4.451, 0.235, 2.962], [2.136, 7.252, 8.66], [4.866, 2.453, 6.927], [2.639, 8.171, 5.216], [0.168, 1.386, 6.937], [9.657, 3.008, 8.834], [2.706, 3.071, 5.182], [0.055, 10.026, 1.763], [1.622, 3.196, 1.112], [4.391, 7.82, 7.418], [5.873, 8.124, 5.112], [7.873, 4.541, 10.051], [9.017, 6.808, 5.635], [1.263, 5.261, 2.896], [0.381, 0.852, 9.712], [0.436, 8.846, 6.254], [10.022, 8.248, 3.75], [5.963, 0.829, 8.661], [9.791, 7.768, 8.838], [8.293, 4.04, 2.436], [2.03, 8.439, 2.394], [0.189, 5.408, 9.587], [3.718, 0.067, 10.034], [9.672, 4.236, 5.434], [4.329, 6.82, 2.881], [8.661, 1.647, 1.164], [8.297, 9.327, 5.545], [1.292, 10.256, 4.175], [7.72, 7.135, 0.2], [3.059, 5.519, 0.902], [2.818, 0.082, 6.445], [6.56, 2.055, 2.654], [4.705, 2.358, 0.39], [3.49, 3.945, 2.802], [2.04, 2.365, 8.471], [6.223, 5.74, 6.238], [0.741, 6.004, 7.075], [8.529, 9.636, 10.101], [6.96, 9.933, 3.478], [7.321, 8.203, 8.112], [8.663, 5.166, 7.698], [5.936, 0.141, 6.054], [6.08, 0.123, 0.941], [5.741, 5.446, 1.163], [3.339, 5.643, 5.067], [5.284, 4.119, 4.377], [5.915, 5.949, 8.937], [9.116, 2.061, 3.808], [7.373, 2.275, 6.636]], "Si": [[1.749, 9.538, 5.566], [9.514, 8.308, 5.301], [0.492, 1.879, 8.408], [5.951, 0.509, 2.528], [0.667, 6.657, 8.652], [4.35, 6.419, 1.323], [6.8, 9.435, 5.003], [8.329, 8.215, 9.384], [6.854, 5.778, 10.241], [9.52, 0.435, 0.543], [2.213, 4.451, 1.848], [8.225, 2.452, 2.533], [0.779, 9.275, 2.961], [9.187, 4.488, 9.11], [6.085, 1.428, 7.137], [3.628, 4.107, 4.469], [9.58, 5.492, 6.394], [5.164, 0.902, 10.095]], "Ti": [[6.056, 7.007, 7.471]]}}, "run_times": ["a learned potential's quench at 7 K/ps in LAMMPS, 4 melts to a run, 4 runs (400 to 402 atoms): 2,746 to 2,831 s each on 4 vCPUs (Intel Xeon).", "a learned potential's quench of 6 small cells in LAMMPS (79 atoms): 160 s on 4 vCPUs (Intel Xeon).", "r²SCAN relaxation, 6 runs (79 to 81 atoms): 38 to 97 s each on 16 vCPUs (Intel Xeon).", "r²SCAN single point, 6 runs (79 to 81 atoms): 6 to 13 s each on 16 vCPUs (AMD EPYC, Intel Xeon).", "HSE06 single point, 6 runs (79 to 81 atoms): 16 to 26 s each on 16 vCPUs (AMD EPYC, Intel Xeon)."]}